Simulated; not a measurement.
{"formula": "Ba3SrRhO6", "space_group": "R-3c", "property": "Bader charges", "method": {"name": "r²SCAN, with Bader's analysis of the density", "program": "our DFT code", "known_error": "In our tests on over 100 crystals, our DFT code's and VASP's mean charges of an element differed by 0.01 e in the median, and by about 0.3 e at most, in perchlorates, where our DFT code's match a calculation with all the electrons."}, "notes": ["A Bader charge is not an oxidation state: in a salt it's usually smaller, and in an alloy it also counts how the atoms share the space.", "Our own script averages the atoms' charges, and gives any maximum of the density on a bond between two like atoms of a non-metal or metalloid to those atoms.", "The remaining notes are on the crystal's structure and ground state.", "r²SCAN can choose the wrong magnetic order, or give one to a crystal that really has none."], "caution": "The crystal's structure or ground state is in some doubt; see the notes after the results.", "values": {"mean_charges_e": {"Ba": 1.53, "Sr": 1.52, "Rh": 1.46, "O": -1.27}, "mean_basin_volumes_Å3": {"Ba": 23.5, "Sr": 16.8, "Rh": 11.1, "O": 14.2}}, "structure": {"cell": {"a": 10.25, "c": 12.113}, "sites": [["Ba", "18e", 0.3651, 0, 0.25], ["Sr", "6a", 0, 0, 0.25], ["Rh", "6b", 0, 0, 0], ["O", "36f", 0.02, 0.172, 0.4002]], "relaxed_in": "r²SCAN", "starting_structure": "a guess, made by putting other elements into another crystal's structure, and relaxing or resizing it with learned potentials"}, "ground_state": {"method": "r²SCAN", "program": "our DFT code", "energy_above_hull_meV_per_atom": 0, "magnetic_order": "ferromagnetic", "kind_of_order_is_decided_in_this_method": false}, "notes_on_the_results": {"notes": ["The remaining notes are on the crystal's structure and ground state.", "The magnetic order is undecided, since the lowest states are too close to rank with confidence.", "A distortion to a lower symmetry strains the crystal by up to 0.6% and shifts atoms by up to 0.04 Å, which is averaged out in the structure that is given.", "Without a U, the gap in r²SCAN of a compound with moments on an open d shell can be several times too narrow.", "The ground state leaves out spin–orbit coupling, which is strong on Rh, and can change or remove the moments, and with them the order and any gap."]}, "run_times": {"this_property": ["Our DFT code, r²SCAN single point with Bader charges (22 atoms, 250 k-points, spin-polarised): 88 s on 16 vCPUs (AMD EPYC)."]}}